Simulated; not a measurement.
{"series": "Interstitials at the intrinsic stacking fault on (1 1 1) in zinc-blende InAs", "what_changes": "the guest", "about": "These values are gathered from the members' own records, and the series may have further members that aren't given here. A pair of members is compared in the methods that have both. The methods disagree on it if two put it in opposite orders, each by more than any stated margin, and it's otherwise too close to tell if one is within that margin. Signs are counted likewise. A percentage is null where the mean size is within the margin. Agreement between methods doesn't show that they're right.", "quantities": [{"quantity": "the segregation energy on the lowest site found in the fault's own layers, in eV", "methods_and_checks": [{"for": ["interstitial H, at a charge of +1", "interstitial Li, at a charge of +1", "interstitial Na, at a charge of +1", "interstitial Cu, at a charge of +1"], "about": "Each energy is against a site far from the fault, and is negative where the fault binds the guest. The fault is polar: in r²SCAN an electron's potential energy steps by +0.029 eV across it, as the height rises towards the cation face. So a positive guest lies 0.029 eV higher anywhere below the fault, until free carriers screen the step. Its energies are shifted to count from the crystal on the other side, with the repeated cell's own field taken out. Every method takes r²SCAN's step, so they agree more than they otherwise would. r²SCAN relaxed a member in VASP 6.6.1, with plane waves and PAW, and any other functional is a single point on that structure, scaled to its own volume but for HSE06, which had one k-point and adds r²SCAN's change from that to its mesh. No segregation energy has been checked against a measurement. Any checks and tests that are quoted were made in another program, our DFT code, on like cells. On 33 cases in semiconductors, the two programs' segregation energies differed on average by 0.005 eV (2%) in r²SCAN and 0.004 (2%) in HSE06, and at most by 0.04 of 1.5 eV."}, {"for": ["interstitial He, neutral"], "about": "Each energy is against a site far from the fault, and is negative where the fault binds the guest. r²SCAN relaxed a member in VASP 6.6.1, with plane waves and PAW, and any other functional is a single point on that structure, scaled to its own volume but for HSE06, which had one k-point and adds r²SCAN's change from that to its mesh. No segregation energy has been checked against a measurement. Any checks and tests that are quoted were made in another program, our DFT code, on like cells. On 33 cases in semiconductors, the two programs' segregation energies differed on average by 0.005 eV (2%) in r²SCAN and 0.004 (2%) in HSE06, and at most by 0.04 of 1.5 eV."}], "members": [{"member": "interstitial H, at a charge of +1", "r2SCAN": -0.038, "HSE06": -0.04, "PBEsol": -0.04}, {"member": "interstitial He, neutral", "r2SCAN": -0.148, "HSE06": -0.164, "PBEsol": -0.143}, {"member": "interstitial Li, at a charge of +1", "r2SCAN": 0.159, "HSE06": 0.164, "PBEsol": 0.12}, {"member": "interstitial Na, at a charge of +1", "r2SCAN": -0.254, "HSE06": -0.25, "PBEsol": -0.275}, {"member": "interstitial Cu, at a charge of +1", "r2SCAN": -0.021, "HSE06": 0.002, "PBEsol": -0.015}], "agreement": {"margin": 0.01, "all methods": {"on_each_member's_sign": {"agree": 4, "disagree": 0, "too_close_to_tell": 1}, "on_each_pair's_order": {"agree": 10, "disagree": 0}}, "HSE06 against r2SCAN": {"on_each_member's_sign": {"agree": 4, "disagree": 0, "too_close_to_tell": 1}, "on_each_pair's_order": {"agree": 10, "disagree": 0}, "mean_difference": 0.0028, "mean_absolute_difference_as_percent_of_the_mean_size": 8.1, "mean_absolute_difference_in_changes_between_members_as_percent_of_their_mean_size": 8.9}, "PBEsol against r2SCAN": {"on_each_member's_sign": {"agree": 5, "disagree": 0}, "on_each_pair's_order": {"agree": 10, "disagree": 0}, "mean_difference": -0.0102, "mean_absolute_difference_as_percent_of_the_mean_size": 11.8, "mean_absolute_difference_in_changes_between_members_as_percent_of_their_mean_size": 12.2}}}]}